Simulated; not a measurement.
{"property": "how strain changes a point defect's energies", "host": "zinc-blende GaAs", "formula": "GaAs", "defect": "Ga on a site of As", "symbol": "Ga_As", "method": "Plane-wave PAW DFT in our DFT code, in a supercell of 256 sites with one k-point away from Γ, Gaussian smearing of 0.01 eV and no symmetry, at 0 K and without vibrations, dispersion or spin–orbit coupling. Each charge starts from its own lowest site, structure and spin, which a search of many sites, rebonded shapes and random moves had found in r²SCAN and HSE06, without strain and with an older build. Other low shapes or spins were tried again here, and any that came lower was taken. HSE06 relaxed the atoms to 0.005 eV/Å without strain, and to 0.01 at each strain of the series. DD-r²SCAN and r²SCAN each moved the atoms again, without strain. Each method has its own lattice and elastic constants, and its cutoff's middle is 390 eV in HSE06, 450 eV in DD-r²SCAN and 450 eV in r²SCAN. DD-r²SCAN is a dielectric-dependent global hybrid on r²SCAN, whose 8.6% of exact exchange is the inverse of r²SCAN's optical permittivity. G₀W₀ gives only the slope of the host's gap, on r²SCAN's orbitals and lattice and among 6×6×6 k-points, and warned that its gap or screening isn't converged. Each relaxed cell was searched for lower electronic states, with an open shell's net spin held. A strained one starts from the unstrained structure and magnetic order, so another form may come lower under strain. Dipoles come from the stress less the perfect supercell's, averaged over the defect's own symmetry. Charged formation energies have Kumagai and Oba's correction, with r²SCAN's static permittivity and its slope in the strain. Their dipoles take the band edge's own slope, in place of the program's estimated offset.", "known_error": "Against measurements, and as a share of their mean size, HSE06 missed the volumes of 12 dopants in Si, Ge, GaAs and diamond by 20% on average, the pressure shifts of 16 levels in Si, Ge, GaAs and InP by 19%, and the traceless dipoles of 6 defects in Si and diamond by 26%, with every clear sign right. Most of those levels' shifts are largely the band's own. No other host was checked, and so no oxide or nitride.", "definitions": "Strain and stress are positive in tension. The conventional cell's a lies along x and its b in the plane of x and y, and tensors are listed as xx, yy, zz, yz, xz and xy. The elastic dipole is minus the formation energy's slope in the strain, with the atoms' chemical potentials fixed. The relaxation volume is that energy's slope in the pressure, where 1 Å³ is 6.24 meV/GPa. It's the crystal's change of volume at a fixed number of sites. An atom's listed neighbours are only its nearest, and may leave out bonds that are over about a tenth longer. A charged defect's values depend on where its electrons go, and have the Fermi level tied to the valence band's top unless they name the conduction band. Where a strain splits either edge, dipoles and slopes take its mean, while the series takes the highest valence state and the lowest conduction one. Under biaxial strain the crystal is a film on the named plane with a free face, and under uniaxial stress a bar along the named direction with free sides, both by linear elasticity. Slopes are for the printed orientation under each equivalent plane or direction. The series takes at each sign the one that lowers the energy most, as if the defect could turn. Each charge is oriented and turned by itself, so the difference of two charges' printed slopes needn't be a level's.", "notes": ["At the charge 0: Another spin lay close in the search, so the spin is uncertain.", "By the search it can also take the charge +1, at which it wasn't strained.", "At a biaxial strain of -2% in HSE06, the charge 0 may have changed its form, as an atom moved 0.51 Å and its energy is 37 meV lower than the stresses account for."], "host_crystal": {"space_group": "F-43m", "a_b_c_Å": {"HSE06": [5.684, 5.684, 5.684], "DD-r²SCAN": [5.658, 5.658, 5.658], "r²SCAN": [5.668, 5.668, 5.668]}, "volume_per_atom_Å3": {"HSE06": 22.95, "DD-r²SCAN": 22.64, "r²SCAN": 22.76}, "bulk_modulus_GPa": {"HSE06": 72, "DD-r²SCAN": 75, "r²SCAN": 72}, "elastic_constants_in_HSE06_GPa": {"C11": 117, "C12": 50, "C44": 60}, "band_gap_eV": {"HSE06": 1.28, "DD-r²SCAN": 1.4, "r²SCAN": 0.96}, "gap_under_pressure_meV_per_GPa": {"HSE06": 117.0, "DD-r²SCAN": 113.9, "r²SCAN": 110.7, "G₀W₀": 123.9}, "dipole_to_add_per_unit_charge_for_the_conduction_band_in_HSE06_eV": [8.4, 8.4, 8.4, 0.0, 0.0, 0.0]}, "states": [{"charge": 0, "net_spin_μB": 0, "structure_in_HSE06": {"point_group_within_0.04_Å": "3m", "in_words": "One Ga has 3 Ga at 2.40 Å, and lies 0.27 Å from a site of As, which in the perfect crystal has 4 neighbours at a mean 2.46 Å. The host's other largest moves are Ga by 0.38 Å.", "nearest_atoms_Å": ["Ga 0.00 0.00 0.00", "Ga 1.23 1.66 1.23", "Ga 1.23 -1.23 -1.66", "Ga -1.66 -1.23 1.23", "Ga -1.80 1.80 -1.80"]}, "Bader_charges_and_volumes_in_HSE06": "Ga +0.03 e and 24.3 Å³; the perfect host's As -0.82 e and 29.4 Å³; the perfect host's Ga +0.82 e and 16.5 Å³", "elastic_dipole_eV": {"HSE06": [4.1, 4.1, 4.1, 2.6, -2.6, 2.6], "DD-r²SCAN": [3.3, 3.3, 3.3, 3.1, -3.1, 3.1], "r²SCAN": [2.5, 2.5, 2.5, 3.6, -3.6, 3.6]}, "relaxation_volume_Å3": {"HSE06": 9.0, "DD-r²SCAN": 7.1, "r²SCAN": 5.5}, "slopes_of_the_formation_energy": {"meV_per_%_of_biaxial_strain": {"(0 0 1), (0 1 0), (1 0 0)": {"HSE06": -47, "DD-r²SCAN": -38, "r²SCAN": -28}}, "meV_per_%_of_strain_under_uniaxial_stress": {"[1 1 0], [1 0 -1], [0 1 1]": {"HSE06": -50, "DD-r²SCAN": -50, "r²SCAN": -50}, "[1 -1 0], [0 1 -1], [1 0 1]": {"HSE06": 4, "DD-r²SCAN": 13, "r²SCAN": 22}}}}, {"charge": -1, "net_spin_μB": 1, "structure_in_HSE06": {"point_group_within_0.04_Å": "3m", "in_words": "One Ga has 3 Ga at 2.40 Å and 1 Ga at 2.57 Å, and lies on a site of As, which in the perfect crystal has 4 neighbours at a mean 2.46 Å. The largest moments, in μB, are 0.22 on Ga and 0.22 on Ga.", "nearest_atoms_Å": ["Ga 0.00 0.00 0.00", "Ga 1.32 -1.32 -1.50", "Ga -1.50 -1.32 1.32", "Ga 1.32 1.50 1.32", "Ga -1.49 1.49 -1.49"]}, "Bader_charges_and_volumes_in_HSE06": "Ga -0.02 e and 22.7 Å³", "elastic_dipole_eV": {"HSE06": [2.5, 2.5, 2.5, 1.9, -1.9, 1.9], "DD-r²SCAN": [2.2, 2.2, 2.2, 2.0, -2.0, 2.0], "r²SCAN": [2.0, 2.0, 2.0, 2.0, -2.0, 2.0]}, "relaxation_volume_Å3": {"HSE06": 5.6, "DD-r²SCAN": 4.7, "r²SCAN": 4.4}, "relaxation_volume_with_the_Fermi_level_at_the_conduction_band_Å3": {"HSE06": -13.2, "DD-r²SCAN": -13.5, "r²SCAN": -13.4}, "slopes_of_the_formation_energy": {"meV_per_%_of_biaxial_strain": {"(0 0 1), (0 1 0), (1 0 0)": {"HSE06": -29, "DD-r²SCAN": -25, "r²SCAN": -23}}, "meV_per_%_of_strain_under_uniaxial_stress": {"[1 1 0], [1 0 -1], [0 1 1]": {"HSE06": -34, "DD-r²SCAN": -33, "r²SCAN": -32}, "[1 -1 0], [0 1 -1], [1 0 1]": {"HSE06": 6, "DD-r²SCAN": 8, "r²SCAN": 9}}}}, {"charge": -2, "net_spin_μB": 0, "structure_in_HSE06": {"point_group_within_0.04_Å": "-43m", "in_words": "One Ga has 4 Ga at 2.38 Å, and lies on a site of As, which in the perfect crystal has 4 neighbours at a mean 2.46 Å.", "nearest_atoms_Å": ["Ga 0.00 0.00 0.00", "Ga 1.37 -1.37 -1.37", "Ga -1.37 1.37 -1.37", "Ga -1.37 -1.37 1.37", "Ga 1.37 1.37 1.37"]}, "Bader_charges_and_volumes_in_HSE06": "Ga -0.02 e and 21.5 Å³", "elastic_dipole_eV": {"HSE06": [3.1, 3.1, 3.1, 0.0, 0.0, 0.0], "DD-r²SCAN": [2.8, 2.8, 2.8, 0.0, 0.0, 0.0], "r²SCAN": [2.6, 2.6, 2.6, 0.0, 0.0, 0.0]}, "relaxation_volume_Å3": {"HSE06": 6.9, "DD-r²SCAN": 6.1, "r²SCAN": 5.7}, "relaxation_volume_with_the_Fermi_level_at_the_conduction_band_Å3": {"HSE06": -30.6, "DD-r²SCAN": -30.4, "r²SCAN": -29.8}, "slopes_of_the_formation_energy": {"meV_per_%_of_biaxial_strain": {"(0 0 1), (0 1 0), (1 0 0)": {"HSE06": -36, "DD-r²SCAN": -33, "r²SCAN": -30}}, "meV_per_%_of_strain_under_uniaxial_stress": {"[1 1 0], [1 -1 0], [1 0 -1], [0 1 1], [0 1 -1], [1 0 1]": {"HSE06": -18, "DD-r²SCAN": -16, "r²SCAN": -15}}}}], "levels": [{"transition": "(0/-1)", "above_the_valence_band_eV": {"HSE06": 0.47, "DD-r²SCAN": 0.37, "r²SCAN": 0.21}, "growth_of_its_distance_from_the_valence_band_meV_per_GPa": {"HSE06": -22, "DD-r²SCAN": -15, "r²SCAN": -7}, "growth_of_its_distance_from_the_conduction_band_meV_per_GPa": {"HSE06": 139, "DD-r²SCAN": 129, "r²SCAN": 118}}, {"transition": "(-1/-2)", "above_the_valence_band_eV": {"HSE06": 0.74, "DD-r²SCAN": 0.74, "r²SCAN": 0.54}, "growth_of_its_distance_from_the_valence_band_meV_per_GPa": {"HSE06": 8, "DD-r²SCAN": 9, "r²SCAN": 8}, "growth_of_its_distance_from_the_conduction_band_meV_per_GPa": {"HSE06": 109, "DD-r²SCAN": 105, "r²SCAN": 102}}], "agreement_of_the_methods": "Each of the defect's volumes and slopes has 3 methods. Of the 17 that aren't close to zero, they agree on every sign, and their range is a median 18% of the largest size. They differ on the order of the charges' volumes. A repeat with r²SCAN in VASP gave no value of the relaxation volume of the charge 0. Its run didn't finish.", "series_in_HSE06": {"hydrostatic_pressure": {"volume_change_%": [-1.5, 0.0, 1.5], "pressure_GPa": [1.12, 0.0, -1.04], "band_gap_eV": [1.413, 1.285, 1.158], "charge_0": {"change_in_formation_energy_meV": [58, 0, -63], "mean_distance_from_Ga_to_its_3_nearest_Ga_Å": [2.39, 2.4, 2.41]}, "charge_-1": {"change_in_formation_energy_meV": [37, 0, -40], "mean_distance_from_Ga_to_its_4_nearest_Ga_Å": [2.427, 2.441, 2.455]}, "charge_-2": {"change_in_formation_energy_meV": [47, 0, -50], "mean_distance_from_Ga_to_its_4_nearest_Ga_Å": [2.366, 2.377, 2.389]}, "(0/-1)_above_the_valence_band_eV": [0.446, 0.467, 0.49], "(-1/-2)_above_the_valence_band_eV": [0.745, 0.736, 0.726]}, "biaxial_strain_on_(0 0 1)_unless_another_is_named": {"strain_%": [-2.0, -1.0, 0.0, 1.0, 2.0], "stress_GPa": [-2.67, -1.29, 0.0, 1.2, 2.32], "volume_change_per_unit_strain": 1.15, "band_gap_eV": [1.392, 1.342, 1.285, 1.114, 0.947], "rise_of_the_valence_top_beyond_its_mean_slope_meV": [82, 39, 0, 72, 141], "what_spin–orbit_coupling_would_add_to_that_rise_meV": [1, 1, 0, -29, -48], "charge_0": {"change_in_formation_energy_meV": [-58, 26, 0, -60, -137], "mean_distance_from_Ga_to_its_3_nearest_Ga_Å": [2.442, 2.398, 2.4, 2.409, 2.419]}, "charge_-1": {"change_in_formation_energy_meV": [-99, -35, 0, -119, -262], "mean_distance_from_Ga_to_its_4_nearest_Ga_Å": [2.414, 2.424, 2.441, 2.446, 2.449]}, "charge_-2": {"change_in_formation_energy_meV": [-99, -43, 0, -182, -362], "mean_distance_from_Ga_to_its_4_nearest_Ga_Å": [2.36, 2.369, 2.377, 2.386, 2.395]}, "(0/-1)_above_the_valence_band_eV": [0.426, 0.406, 0.467, 0.408, 0.342], "(-1/-2)_above_the_valence_band_eV": [0.736, 0.728, 0.736, 0.672, 0.637]}, "uniaxial_stress_along_[1 1 0]_unless_another_is_named": {"strain_%": [-1.0, 0.0, 1.0], "stress_GPa": [-1.25, 0.0, 1.19], "volume_change_per_unit_strain": 0.56, "band_gap_eV": [1.27, 1.285, 1.2], "rise_of_the_valence_top_beyond_its_mean_slope_meV": [59, 0, 34], "what_spin–orbit_coupling_would_add_to_that_rise_meV": [-24, 0, -7], "charge_0": {"direction": ["[1 -1 0]", null, "[1 1 0]"], "change_in_formation_energy_meV": [-25, 0, -49], "mean_distance_from_Ga_to_its_3_nearest_Ga_Å": [2.404, 2.4, 2.406]}, "charge_-1": {"direction": ["[1 -1 0]", null, "[1 1 0]"], "change_in_formation_energy_meV": [-88, 0, -68], "mean_distance_from_Ga_to_its_4_nearest_Ga_Å": [2.429, 2.441, 2.446]}, "charge_-2": {"change_in_formation_energy_meV": [-102, 0, -88], "mean_distance_from_Ga_to_its_4_nearest_Ga_Å": [2.373, 2.377, 2.382]}, "(0/-1)_above_the_valence_band_eV": [0.404, 0.467, 0.448], "(-1/-2)_above_the_valence_band_eV": [0.722, 0.736, 0.717]}}, "run_times": ["r²SCAN relaxation and search for lower states of the perfect supercell, in our DFT code (256 atoms): 281 s on 32 vCPUs (AMD EPYC).", "r²SCAN relaxation, in our DFT code (256 atoms): 541 s on 16 vCPUs (Intel Xeon Platinum 8488C).", "r²SCAN relaxation, in our DFT code (256 atoms): 1,165 s on 32 vCPUs (AMD EPYC 9755).", "HSE06 relaxation and search for lower states of the perfect supercell, in our DFT code (256 atoms): 90 s on one H200.", "HSE06 relaxation, in our DFT code, 2 runs (256 atoms): 28 to 43 s each on one H100.", "HSE06 relaxation and search for lower states, in our DFT code, 4 runs (256 atoms): 97 to 137 s each on one H100.", "HSE06 relaxations and searches for lower states under strain of the perfect supercell, in our DFT code, 4 runs (256 atoms): 169 to 311 s each on one H200.", "HSE06 relaxations and searches for lower states under strain, in our DFT code, 3 runs (256 atoms): 705 to 955 s each on one H100.", "DD-r²SCAN relaxation and search for lower states of the perfect supercell, in our DFT code (256 atoms): 122 s on one H200.", "DD-r²SCAN relaxation and search for lower states, in our DFT code, 3 runs (256 atoms): 128 to 145 s each on one H100.", "r²SCAN relaxation and search for lower states, in our DFT code, 3 runs (256 atoms): 551 to 1,137 s each on 32 vCPUs (AMD EPYC 9755)."]}